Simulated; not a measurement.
{"series": "The 180° wall on (10-10), the zigzag inversion boundary IDB*, in AlN, with a vacancy of N, with a charge of +1, at (0.667, 0.333, 0) of the non-polar parent's cell", "what_changes": "the cell's width", "about": "These values are gathered from the members' own records, and the series may have further members that aren't given here. A pair of members is compared in the methods that have both. The methods disagree on it if two put it in opposite orders, each by more than any stated margin, and it's otherwise too close to tell if one is within that margin. Signs are counted likewise. A percentage is null where the mean size is within the margin. Agreement between methods doesn't show that they're right.", "quantities": [{"quantity": "the defect's binding energy to the wall, in eV", "methods_and_checks": ["Plane-wave PAW DFT at 0 K in the DFT code. The structures are r²SCAN+rVV10's, and the other methods are single points on those, scaled to their own lattices. No measured binding energy was found. In cells of 1.5 to 2.25 times the area, those of 54 cases in wurtzites changed on average by 7% of their mean size (one more took another form), three in PbTiO₃ by 27% and nine in HfO₂ by 23%."], "members": [{"member": "one defect to 93 Å²", "r²SCAN+rVV10": 0.226, "r²SCAN": 0.22, "PBEsol": 0.201, "LDA": 0.21, "HSE06": 0.212}, {"member": "one defect to 185 Å²", "r²SCAN+rVV10": 0.229, "r²SCAN": 0.222, "PBEsol": 0.204, "LDA": 0.214, "HSE06": 0.215}], "agreement": {"margin": 0.02, "all methods": {"on_each_member's_sign": {"agree": 2, "disagree": 0}, "on_each_pair's_order": {"agree": 0, "disagree": 0, "too_close_to_tell": 1}}, "r²SCAN against r²SCAN+rVV10": {"on_each_member's_sign": {"agree": 2, "disagree": 0}, "on_each_pair's_order": {"agree": 0, "disagree": 0, "too_close_to_tell": 1}, "mean_difference": -0.0065, "mean_absolute_difference_as_percent_of_the_mean_size": 2.9, "mean_absolute_difference_in_changes_between_members_as_percent_of_their_mean_size": null}, "PBEsol against r²SCAN+rVV10": {"on_each_member's_sign": {"agree": 2, "disagree": 0}, "on_each_pair's_order": {"agree": 0, "disagree": 0, "too_close_to_tell": 1}, "mean_difference": -0.025, "mean_absolute_difference_as_percent_of_the_mean_size": 11.0, "mean_absolute_difference_in_changes_between_members_as_percent_of_their_mean_size": null}, "LDA against r²SCAN+rVV10": {"on_each_member's_sign": {"agree": 2, "disagree": 0}, "on_each_pair's_order": {"agree": 0, "disagree": 0, "too_close_to_tell": 1}, "mean_difference": -0.0155, "mean_absolute_difference_as_percent_of_the_mean_size": 6.8, "mean_absolute_difference_in_changes_between_members_as_percent_of_their_mean_size": null}, "HSE06 against r²SCAN+rVV10": {"on_each_member's_sign": {"agree": 2, "disagree": 0}, "on_each_pair's_order": {"agree": 0, "disagree": 0, "too_close_to_tell": 1}, "mean_difference": -0.014, "mean_absolute_difference_as_percent_of_the_mean_size": 6.2, "mean_absolute_difference_in_changes_between_members_as_percent_of_their_mean_size": null}}}, {"quantity": "the barrier of the step through the defect, as the mean of its two directions, less the clean wall's, in eV", "methods_and_checks": ["Plane-wave PAW DFT at 0 K in the DFT code. The structures are r²SCAN+rVV10's, and the other methods are single points on those, scaled to their own lattices. These barriers are for a periodic cell, and none has been checked against a measurement. In AlN eight defects' effects on one changed by 100% of their mean size, on average, in a cell of twice the area. The wall was held flat, so that all the rows of atoms in one plane reverse together. A wall that moves row by row meets lower barriers."], "members": [{"member": "one defect to 93 Å²", "r²SCAN+rVV10": -0.309, "r²SCAN": -0.303, "PBEsol": -0.297, "LDA": -0.306, "HSE06": -0.288}, {"member": "one defect to 185 Å²", "r²SCAN+rVV10": -0.602, "r²SCAN": -0.595, "PBEsol": -0.574, "LDA": -0.593, "HSE06": -0.589}], "agreement": {"margin": 0.02, "all methods": {"on_each_member's_sign": {"agree": 2, "disagree": 0}, "on_each_pair's_order": {"agree": 1, "disagree": 0}}, "r²SCAN against r²SCAN+rVV10": {"on_each_member's_sign": {"agree": 2, "disagree": 0}, "on_each_pair's_order": {"agree": 1, "disagree": 0}, "mean_difference": 0.0065, "mean_absolute_difference_as_percent_of_the_mean_size": 1.4, "mean_absolute_difference_in_changes_between_members_as_percent_of_their_mean_size": 0.3}, "PBEsol against r²SCAN+rVV10": {"on_each_member's_sign": {"agree": 2, "disagree": 0}, "on_each_pair's_order": {"agree": 1, "disagree": 0}, "mean_difference": 0.02, "mean_absolute_difference_as_percent_of_the_mean_size": 4.4, "mean_absolute_difference_in_changes_between_members_as_percent_of_their_mean_size": 5.5}, "LDA against r²SCAN+rVV10": {"on_each_member's_sign": {"agree": 2, "disagree": 0}, "on_each_pair's_order": {"agree": 1, "disagree": 0}, "mean_difference": 0.006, "mean_absolute_difference_as_percent_of_the_mean_size": 1.3, "mean_absolute_difference_in_changes_between_members_as_percent_of_their_mean_size": 2.0}, "HSE06 against r²SCAN+rVV10": {"on_each_member's_sign": {"agree": 2, "disagree": 0}, "on_each_pair's_order": {"agree": 1, "disagree": 0}, "mean_difference": 0.017, "mean_absolute_difference_as_percent_of_the_mean_size": 3.7, "mean_absolute_difference_in_changes_between_members_as_percent_of_their_mean_size": 2.7}}}, {"quantity": "the highest climb to pass the defect, in the harder direction, less the clean wall's barrier, in eV", "methods_and_checks": ["Plane-wave PAW DFT at 0 K in the DFT code. The structures are r²SCAN+rVV10's, and the other methods are single points on those, scaled to their own lattices. These barriers are for a periodic cell, and none has been checked against a measurement. In AlN eight defects' effects on one changed by 100% of their mean size, on average, in a cell of twice the area. The wall was held flat, so that all the rows of atoms in one plane reverse together. A wall that moves row by row meets lower barriers."], "members": [{"member": "one defect to 93 Å²", "r²SCAN+rVV10": 0.25, "r²SCAN": 0.245, "PBEsol": 0.224, "LDA": 0.232, "HSE06": 0.235}, {"member": "one defect to 185 Å²", "r²SCAN+rVV10": 0.24, "r²SCAN": 0.234, "PBEsol": 0.217, "LDA": 0.225, "HSE06": 0.225}], "agreement": {"margin": 0.02, "all methods": {"on_each_member's_sign": {"agree": 2, "disagree": 0}, "on_each_pair's_order": {"agree": 0, "disagree": 0, "too_close_to_tell": 1}}, "r²SCAN against r²SCAN+rVV10": {"on_each_member's_sign": {"agree": 2, "disagree": 0}, "on_each_pair's_order": {"agree": 0, "disagree": 0, "too_close_to_tell": 1}, "mean_difference": -0.0055, "mean_absolute_difference_as_percent_of_the_mean_size": 2.2, "mean_absolute_difference_in_changes_between_members_as_percent_of_their_mean_size": null}, "PBEsol against r²SCAN+rVV10": {"on_each_member's_sign": {"agree": 2, "disagree": 0}, "on_each_pair's_order": {"agree": 0, "disagree": 0, "too_close_to_tell": 1}, "mean_difference": -0.0245, "mean_absolute_difference_as_percent_of_the_mean_size": 10.0, "mean_absolute_difference_in_changes_between_members_as_percent_of_their_mean_size": null}, "LDA against r²SCAN+rVV10": {"on_each_member's_sign": {"agree": 2, "disagree": 0}, "on_each_pair's_order": {"agree": 0, "disagree": 0, "too_close_to_tell": 1}, "mean_difference": -0.0165, "mean_absolute_difference_as_percent_of_the_mean_size": 6.7, "mean_absolute_difference_in_changes_between_members_as_percent_of_their_mean_size": null}, "HSE06 against r²SCAN+rVV10": {"on_each_member's_sign": {"agree": 2, "disagree": 0}, "on_each_pair's_order": {"agree": 0, "disagree": 0, "too_close_to_tell": 1}, "mean_difference": -0.015, "mean_absolute_difference_as_percent_of_the_mean_size": 6.1, "mean_absolute_difference_in_changes_between_members_as_percent_of_their_mean_size": null}}}]}